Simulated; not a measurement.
{"material": "P4/nmm BiOI(001) on Fd-3m ZnRh₂O₄(100)", "family": "junctions of semiconductors and insulators", "design": {"substrate": "ZnRh2O4", "film": "BiOI", "fit": 1}, "method": "One abrupt interface between two stoichiometric slabs in vacuum, at 0 K, with the film strained to the substrate. Indices are on the axes of each space group's standard setting. Each crystal was relaxed beforehand in r²SCAN+rVV10 in VASP. The learned potential PET-MAD ranked its faces and endings, and with D3 chose the arrangement, and but for magnetic metals and some other magnets set the film's thinning and inner displacements and each slab's far face, which DFT holds as they are. r²SCAN+rVV10 in our DFT code (PAW, 480 eV, dipole correction) relaxed up to 6 Å on each side of the interface, and the same atoms of each slab alone, for up to three pairs of endings. The values are those of the pair with the highest work of separation less the cost of its two cuts, which is the potential's less what the bare slabs gain in DFT. A further search with PET-MAD and D3 then tried ZnRh₂O₄(100) ending in a chessboard of its tetrahedral cations, which needs a doubled cell. Its best pair of endings was relaxed in the same way, with its next if that was within 0.5 J/m², unless the potential put them over 1.5 J/m² behind the first search's best. They're ranked against single points of the first search's leading pair on that build. In that ranking the cuts' costs are from the bare slabs' DFT energies, with the potential's allowance for one face of a slab having relaxed more than the other. Any lead of under 0.4 J/m² then counts as a tie. Band edges are those of the unstrained bulk crystals in HSE06, plus any spin–orbit shift, lined up by the atoms' potentials in each slab's middle, and followed to the interface along any field there. The spin–orbit shifts of BiOI are HSE06's own, on that build. They're how far the whole zone's edges move, against the mean potential, when the coupling is turned on. The spin–orbit shifts of ZnRh₂O₄ are from r²SCAN in VASP.", "check_against_measurements": {"summary": "The valence offsets were compared with published measurements on 103 pairs, whatever face was measured, and the conduction offsets on 40, many of them derived from measured gaps. They were 0.91 and 0.93 eV off (root mean square). Half of the valence offsets were within 0.38 eV, but 19 missed by over 1 eV, and the worst by 3.9 eV. Sorted afterwards, those with a face that is said to be made neutral by a partly filled plane, or with a warning of a field, did no better than predicting no change, and those with a gap of over 6 eV were about 1.2 eV off. The work and the dipole are unchecked. About a fifth of the library was added after this comparison: most of its magnets, ordered alloys and semimetals, every crystal of over 24 atoms, and those with Pr, Nd or a noble gas.", "properties": {"valence offset": {"bar": "missed, with a mean error in a change of 0.92 eV, against a bar of 0.35 and 1.76 for predicting no change", "least_change_taken_as_resolved": "0.95 eV"}, "conduction offset": {"bar": "missed, with a mean error in a change of 0.70 eV, against a bar of 0.35 and 1.42 for predicting no change", "least_change_taken_as_resolved": "0.95 eV"}}}, "known_limit": "Our DFT code often warns that a k-mesh, which is shifted off Γ, lacks the crystal's symmetry. For 107 bulk crystals with that warning, the HSE06 gaps were within 0.1 eV of VASP's. Its effect on the slabs is untested.", "warnings": ["Nothing tests how far the two crystals would react in time, or whether this interface could be grown. Other faces, endings or oxygen contents can give very different values."], "caution": "Some of these results are doubtful; see the notes after them.", "substrate": {"formula": "ZnRh2O4", "space_group": "Fd-3m", "lattice_lengths_A": [8.506, 8.506, 8.506], "face": "(100)", "cells_in_the_ending": 2, "outer_planes_before_relaxing": "Zn, Rh₄O₈ at 1.1 Å, Zn₂ at 2.1 Å", "on_the_relaxed_bare_face": "each element's outermost atom lies at a depth of 0.0 Å for Zn, 0.3 Å for O and 0.3 Å for Rh", "hse06_gap_eV": 2.92, "r2scan_rvv10_gap_without_spin_orbit_coupling_eV": 1.38, "spin_orbit_coupling_included": true, "bare_ionisation_energy_eV": 5.71, "bare_electron_affinity_eV": 2.78}, "film": {"formula": "BiOI", "space_group": "P4/nmm", "lattice_lengths_A": [3.995, 3.995, 9.234], "face": "(001)", "cells_in_the_ending": 1, "outer_planes_before_relaxing": "I, Bi at 1.8 Å", "on_the_relaxed_bare_face": "each element's outermost atom lies at a depth of 0.0 Å for I, 2.0 Å for Bi and 3.2 Å for O", "note": "The lattice lengths are the unstrained crystal's, and the bare levels the strained film's.", "hse06_gap_eV": 1.89, "r2scan_rvv10_gap_without_spin_orbit_coupling_eV": 1.9, "spin_orbit_coupling_included": true, "bare_ionisation_energy_eV": 6.66, "bare_electron_affinity_eV": 4.77}, "fit": "5 cells of BiOI(001) on 2 of ZnRh₂O₄(100), with [2-10] along [001], in 72.3 Å² and 214 atoms; the film is strained by −4.8% and −4.8% in the plane and +7.7% along its normal", "values": {"valence_offset_eV": -1.37, "conduction_offset_eV": -2.4, "work_of_separation_J_per_m2": 0.62, "shortest_distance_across_A": 2.8, "interface_dipole_eV": -0.41, "alignment": "staggered (type II), with the lower conduction edge in BiOI and the higher valence edge in ZnRh₂O₄"}, "standard_errors": {"valence_offset_eV": 0.2, "conduction_offset_eV": 0.2, "interface_dipole_eV": 0.2}, "definitions": {"valence_offset_eV": "The film's valence edge less the substrate's.", "conduction_offset_eV": "The film's conduction edge less the substrate's.", "work_of_separation_J_per_m2": "The energy to part the interface into two relaxed slabs, with the film still strained.", "shortest_distance_across_A": "The shortest distance between an atom of the substrate and one of the film.", "interface_dipole_eV": "How far joining raises the film's levels against the substrate's, from where a common vacuum level puts them.", "standard_errors": "Rough allowances for tied endings, a field in a slab, charge in r²SCAN's bands or a semimetal's gap on the k-mesh. They aren't statistical, and leave out the method's own error."}, "search": ["the learned potential PET-MAD, with D3's dispersion, relaxed 32 placings in its first search and 32 more in its further one, and has a work of separation of 0.69 J/m² for the reported placing", "ZnRh₂O₄(100) is made neutral by a partly filled outer plane, and ends, before relaxing and in 2 cells of its face, in Zn, Rh₄O₈ at 1.1 Å, Zn₂ at 2.1 Å", "BiOI ends, before relaxing and in one cell of its face, in I, Bi at 1.8 Å"], "other_endings": ["in the same functional, on the earlier build, with ZnRh₂O₄ ending in RhO₂, Zn at 1.1 Å, Rh₂O₄ at 2.2 Å (the cut goes through a plane of Rh₂O₄, and leaves it partly filled, with RhO₂) (in 1 cell of its face), which ranks 0.52 J/m² behind: valence offset −0.89 eV, conduction offset −1.92 eV, dipole −0.85 eV and work of separation 0.51 J/m², with a bare ionisation energy of 6.65 eV for ZnRh₂O₄ and I–Rh nearest across (its joined cell's furthest atom, of O, moved 0.72 Å; less sure, for states deep in a bare slab's gap)"], "bonding": "shortest distance across 2.80 Å (I–Rh, the film's atom first); contacts within 1.17 times their covalent radii and 0.7 Å of both atoms' shortest: I–Rh 2.8 per nm² at 2.80–2.90 Å, I–Zn 2.8 per nm² at 2.82–2.83 Å", "structure": {"cell_A": [[6.014, 6.014, 0.0], [-6.014, 6.014, 0.0], [0.0, 0.0, 56.0]], "symbols": "Zn O O O O Rh Rh Rh Rh O O O O Zn Zn O O O O Rh Rh Rh Rh O O O O Zn Zn O O O O Rh Rh Rh Rh O O O O Zn Zn O O O O Rh Rh Rh Rh O O O O Zn Zn O O O O Rh Rh Rh Rh O O O O Zn Zn O O O O Rh Rh Rh Rh O O O O Zn Zn O O O O Rh Rh Rh Rh O O O O Zn Zn O O O O Rh Rh Rh Rh O O O O Zn Zn O O O O Rh Rh Rh Rh O O O O Zn Zn O O O O Rh Rh Rh Rh O O O O Zn Zn O O O O Rh Rh Rh Rh O O O O Zn I Bi O O Bi I I Bi O O Bi I I Bi O O Bi I I Bi O O Bi I I Bi O O Bi I I Bi O O Bi I I Bi O O Bi I I Bi O O Bi I I Bi O O Bi I I Bi O O Bi I", "substrate_atoms": 154, "positions_from_the_learned_potential_A": [[3.0, 3.01, 7.59], [-0.03, 7.38, 7.86], [0.02, 4.65, 7.86], [0.02, 1.37, 7.86], [-0.03, 10.67, 7.86], [-1.45, 5.95, 7.93], [1.45, 6.09, 7.93], [4.56, 6.09, 7.93], [-4.57, 5.95, 7.93], [-3.01, 4.65, 8.03], [-3.01, 7.29, 7.94], [3.0, 4.74, 7.94], [3.0, 7.39, 8.02], [-0.09, 3.01, 8.87], [0.09, 9.03, 8.87], [-4.39, 6.01, 9.89], [-1.63, 6.01, 9.9], [1.63, 6.02, 9.89], [4.39, 6.03, 9.9], [3.01, 7.53, 10.02], [-3.01, 4.51, 10.02], [-3.01, 7.5, 10.02], [3.01, 4.53, 10.02], [-1.64, 3.01, 10.12], [1.64, 9.03, 10.12], [-1.65, 9.03, 10.08], [1.64, 3.01, 10.08], [0.0, 12.03, 11.08], [0.0, 6.01, 11.08], [-3.01, 4.38, 12.1], [3.01, 7.65, 12.1], [3.01, 4.39, 12.05], [-3.01, 7.64, 12.05], [1.5, 9.02, 12.15], [-1.5, 3.01, 12.15], [1.5, 3.01, 12.14], [-1.5, 9.02, 12.14], [-0.01, 7.63, 12.22], [-0.01, 10.41, 12.22], [0.01, 1.62, 12.22], [0.01, 4.4, 12.22], [3.01, 6.01, 13.2], [-3.01, 6.01, 13.2], [-1.39, 9.02, 14.18], [1.39, 9.02, 14.18], [-1.39, 3.01, 14.18], [1.39, 3.01, 14.18], [-0.0, 4.51, 14.27], [0.0, 7.52, 14.27], [0.0, 10.53, 14.27], [0.0, 1.5, 14.27], [1.39, 6.01, 14.35], [-1.39, 6.01, 14.35], [-4.63, 6.01, 14.35], [4.63, 6.01, 14.35], [3.01, 3.01, 15.33], [-3.01, 3.01, 15.33], [-0.0, 7.4, 16.31], [-0.0, 4.63, 16.31], [-0.0, 1.39, 16.31], [-0.0, 10.64, 16.31], [-1.5, 6.01, 16.39], [1.5, 6.01, 16.39], [4.51, 6.01, 16.39], [-4.51, 6.01, 16.39], [-3.01, 4.63, 16.48], [-3.01, 7.4, 16.48], [3.01, 4.63, 16.48], [3.01, 7.4, 16.48], [0.0, 3.01, 17.46], [-0.0, 9.02, 17.46], [-4.39, 6.01, 18.44], [-1.62, 6.01, 18.44], [1.62, 6.01, 18.44], [4.39, 6.01, 18.44], [3.01, 7.52, 18.52], [-3.01, 4.51, 18.52], [-3.01, 7.52, 18.52], [3.01, 4.51, 18.52], [-1.62, 3.01, 18.6], [1.62, 9.02, 18.6], [-1.62, 9.02, 18.6], [1.62, 3.01, 18.6], [-6.01, 6.01, 19.58], [0.0, 6.01, 19.58], [-3.01, 4.39, 20.56], [3.01, 7.63, 20.56], [3.01, 4.39, 20.56], [-3.01, 7.63, 20.56], [1.5, 9.02, 20.65], [-1.5, 3.01, 20.65], [1.5, 3.01, 20.65], [-1.5, 9.02, 20.65], [0.0, 7.63, 20.73], [0.0, 10.41, 20.73], [0.0, 1.62, 20.73], [0.0, 4.39, 20.73], [3.01, 6.01, 21.71], [-3.01, 6.01, 21.71], [-1.39, 9.02, 22.69], [1.39, 9.02, 22.69], [-1.39, 3.01, 22.69], [1.39, 3.01, 22.69], [-0.0, 4.51, 22.77], [0.0, 7.52, 22.77], [-0.0, 10.53, 22.77], [0.0, 1.5, 22.77], [1.39, 6.01, 22.85], [-1.39, 6.01, 22.85], [-4.63, 6.01, 22.85], [4.63, 6.01, 22.85], [3.01, 3.01, 23.84], [-3.01, 3.01, 23.84], [0.0, 7.41, 24.82], [0.0, 4.62, 24.82], [-0.0, 1.39, 24.82], [-0.01, 10.64, 24.82], [-1.5, 6.01, 24.89], [1.5, 6.02, 24.9], [4.51, 6.02, 24.9], [-4.51, 6.01, 24.89], [-3.01, 4.63, 24.94], [-3.01, 7.38, 24.92], [3.01, 4.64, 24.97], [3.0, 7.4, 24.99], [-0.01, 3.0, 25.99], [0.02, 9.02, 25.99], [-4.35, 6.01, 26.9], [-1.65, 6.02, 26.91], [1.63, 6.02, 26.94], [4.37, 6.01, 26.93], [3.01, 7.51, 27.04], [-3.0, 4.5, 27.03], [-3.0, 7.53, 27.0], [3.0, 4.51, 27.01], [-1.64, 3.0, 27.14], [1.62, 9.01, 27.17], [-1.63, 9.04, 27.13], [1.64, 3.01, 27.1], [0.06, 11.96, 28.08], [-0.07, 6.06, 28.13], [-2.95, 4.34, 29.01], [3.04, 7.65, 29.11], [2.97, 4.36, 29.05], [-3.01, 7.69, 28.96], [1.51, 9.07, 29.17], [-1.42, 3.01, 29.12], [1.45, 2.97, 29.08], [-1.47, 9.0, 29.11], [-0.0, 7.7, 29.14], [0.01, 10.36, 29.11], [0.03, 1.62, 28.94], [0.01, 4.36, 29.02], [2.89, 6.0, 29.97], [-1.49, 5.04, 48.41], [0.92, 6.24, 46.45], [-0.89, 6.85, 45.16], [0.32, 4.44, 45.16], [-1.49, 5.04, 43.87], [0.92, 6.25, 41.91], [-1.49, 5.04, 38.48], [0.92, 6.25, 36.51], [-0.88, 6.83, 35.2], [0.32, 4.44, 35.18], [-1.49, 5.04, 33.94], [0.93, 6.21, 31.87], [2.12, 3.84, 48.41], [4.52, 5.04, 46.45], [2.72, 5.65, 45.16], [-2.09, 9.25, 45.16], [2.12, 3.84, 43.87], [4.53, 5.04, 41.91], [2.12, 3.84, 38.48], [4.53, 5.04, 36.51], [2.73, 5.64, 35.19], [-2.09, 9.26, 35.2], [2.13, 3.84, 33.94], [4.57, 5.08, 31.93], [3.33, 7.45, 48.41], [-0.29, 2.64, 46.45], [-2.09, 3.24, 45.16], [5.13, 6.85, 45.16], [3.32, 7.45, 43.87], [-0.28, 2.64, 41.91], [3.32, 7.45, 38.48], [-0.28, 2.64, 36.51], [-2.1, 3.24, 35.19], [5.13, 6.86, 35.19], [3.32, 7.45, 33.94], [-0.31, 2.7, 31.79], [-5.09, 6.25, 48.41], [-2.69, 7.45, 46.45], [1.52, 2.04, 45.16], [-3.29, 5.64, 45.16], [-5.1, 6.25, 43.87], [-2.69, 7.45, 41.91], [-5.1, 6.24, 38.48], [-2.69, 7.45, 36.51], [1.52, 2.04, 35.19], [-3.29, 5.64, 35.19], [-5.08, 6.26, 33.94], [-2.65, 7.44, 31.97], [-0.28, 8.65, 48.41], [2.12, 9.85, 46.45], [0.32, 10.46, 45.16], [1.52, 8.05, 45.16], [-0.28, 8.65, 43.87], [2.12, 9.86, 41.91], [-0.29, 8.65, 38.48], [2.12, 9.86, 36.51], [0.32, 10.46, 35.18], [1.52, 8.05, 35.2], [-0.29, 8.64, 33.95], [2.03, 9.8, 31.87]], "relaxed_positions_A": [[3.0, 3.01, 7.59], [-0.03, 7.38, 7.86], [0.02, 4.65, 7.86], [0.02, 1.37, 7.86], [-0.03, 10.67, 7.86], [-1.45, 5.95, 7.93], [1.45, 6.09, 7.93], [4.56, 6.09, 7.93], [-4.57, 5.95, 7.93], [-3.01, 4.65, 8.03], [-3.01, 7.29, 7.94], [3.0, 4.74, 7.94], [3.0, 7.39, 8.02], [-0.09, 3.01, 8.87], [0.09, 9.03, 8.87], [-4.39, 6.01, 9.89], [-1.63, 6.01, 9.9], [1.63, 6.02, 9.89], [4.39, 6.03, 9.9], [3.01, 7.53, 10.02], [-3.01, 4.51, 10.02], [-3.01, 7.5, 10.02], [3.01, 4.53, 10.02], [-1.64, 3.01, 10.12], [1.64, 9.03, 10.12], [-1.65, 9.03, 10.08], [1.64, 3.01, 10.08], [0.0, 12.03, 11.08], [0.0, 6.01, 11.08], [-3.01, 4.38, 12.1], [3.01, 7.65, 12.1], [3.01, 4.39, 12.05], [-3.01, 7.64, 12.05], [1.5, 9.02, 12.15], [-1.5, 3.01, 12.15], [1.5, 3.01, 12.14], [-1.5, 9.02, 12.14], [-0.01, 7.63, 12.22], [-0.01, 10.41, 12.22], [0.01, 1.62, 12.22], [0.01, 4.4, 12.22], [3.01, 6.01, 13.2], [-3.01, 6.01, 13.2], [-1.39, 9.02, 14.18], [1.39, 9.02, 14.18], [-1.39, 3.01, 14.18], [1.39, 3.01, 14.18], [0.0, 4.51, 14.27], [0.0, 7.52, 14.27], [0.0, 10.53, 14.27], [0.0, 1.5, 14.27], [1.39, 6.01, 14.35], [-1.39, 6.01, 14.35], [-4.63, 6.01, 14.35], [4.63, 6.01, 14.35], [3.01, 3.01, 15.33], [-3.01, 3.01, 15.33], [0.0, 7.4, 16.31], [0.0, 4.63, 16.31], [0.0, 1.39, 16.31], [0.0, 10.64, 16.31], [-1.5, 6.01, 16.39], [1.5, 6.01, 16.39], [4.51, 6.01, 16.39], [-4.51, 6.01, 16.39], [-3.01, 4.63, 16.48], [-3.01, 7.4, 16.48], [3.01, 4.63, 16.48], [3.01, 7.4, 16.48], [0.0, 3.01, 17.46], [0.0, 9.02, 17.46], [-4.39, 6.01, 18.44], [-1.62, 6.01, 18.44], [1.62, 6.01, 18.44], [4.39, 6.01, 18.44], [3.01, 7.52, 18.52], [-3.01, 4.51, 18.52], [-3.01, 7.52, 18.52], [3.01, 4.51, 18.52], [-1.62, 3.01, 18.6], [1.62, 9.02, 18.6], [-1.62, 9.02, 18.6], [1.62, 3.01, 18.6], [-6.01, 6.01, 19.58], [0.0, 6.01, 19.58], [-3.01, 4.39, 20.56], [3.01, 7.63, 20.56], [3.01, 4.39, 20.56], [-3.01, 7.63, 20.56], [1.5, 9.02, 20.65], [-1.5, 3.01, 20.65], [1.5, 3.01, 20.65], [-1.5, 9.02, 20.65], [0.0, 7.63, 20.73], [0.0, 10.41, 20.73], [0.0, 1.62, 20.73], [0.0, 4.39, 20.73], [3.01, 6.01, 21.71], [-3.01, 6.01, 21.71], [-1.39, 9.02, 22.69], [1.39, 9.02, 22.69], [-1.39, 3.01, 22.69], [1.39, 3.01, 22.69], [0.0, 4.51, 22.77], [0.0, 7.52, 22.77], [0.0, 10.53, 22.77], [0.0, 1.5, 22.77], [1.39, 6.01, 22.85], [-1.39, 6.01, 22.85], [-4.63, 6.01, 22.85], [4.63, 6.01, 22.85], [3.01, 3.01, 23.84], [-3.01, 3.01, 23.84], [0.01, 7.41, 24.82], [0.01, 4.62, 24.82], [0.0, 1.4, 24.82], [0.0, 10.64, 24.82], [-1.5, 6.01, 24.89], [1.51, 6.02, 24.9], [4.52, 6.02, 24.9], [-4.5, 6.01, 24.89], [-3.0, 4.63, 24.95], [-3.0, 7.39, 24.93], [3.01, 4.64, 24.97], [3.01, 7.41, 25.0], [-0.0, 3.01, 25.98], [0.04, 9.03, 25.99], [-4.34, 6.01, 26.91], [-1.63, 6.02, 26.92], [1.65, 6.02, 26.94], [4.39, 6.01, 26.93], [3.02, 7.52, 27.04], [-2.98, 4.51, 27.05], [-2.99, 7.52, 27.01], [3.02, 4.51, 27.0], [-1.62, 3.0, 27.15], [1.64, 9.01, 27.17], [-1.61, 9.04, 27.13], [1.65, 3.02, 27.11], [0.07, 11.99, 28.07], [-0.05, 6.06, 28.11], [-2.94, 4.37, 29.04], [3.04, 7.68, 29.1], [3.0, 4.36, 29.03], [-2.98, 7.68, 28.99], [1.52, 9.09, 29.19], [-1.4, 3.03, 29.15], [1.48, 2.96, 29.09], [-1.44, 9.01, 29.11], [0.03, 7.7, 29.16], [0.03, 10.39, 29.11], [0.04, 1.63, 29.01], [0.05, 4.37, 29.06], [2.85, 6.01, 29.85], [-1.54, 5.02, 48.36], [0.86, 6.22, 46.4], [-0.94, 6.83, 45.11], [0.27, 4.42, 45.11], [-1.54, 5.02, 43.82], [0.87, 6.22, 41.86], [-1.54, 5.02, 38.43], [0.87, 6.22, 36.46], [-0.93, 6.81, 35.17], [0.26, 4.42, 35.16], [-1.54, 5.02, 33.88], [0.87, 6.2, 31.86], [2.07, 3.82, 48.36], [4.47, 5.02, 46.4], [2.67, 5.62, 45.11], [-2.14, 9.23, 45.11], [2.07, 3.82, 43.82], [4.47, 5.02, 41.86], [2.07, 3.82, 38.43], [4.47, 5.02, 36.46], [2.67, 5.62, 35.17], [-2.14, 9.23, 35.17], [2.08, 3.82, 33.88], [4.51, 5.03, 31.91], [3.27, 7.43, 48.36], [-0.34, 2.61, 46.4], [-2.14, 3.22, 45.11], [5.08, 6.82, 45.11], [3.27, 7.43, 43.82], [-0.34, 2.62, 41.86], [3.27, 7.42, 38.43], [-0.34, 2.62, 36.46], [-2.15, 3.22, 35.16], [5.08, 6.83, 35.17], [3.26, 7.43, 33.88], [-0.41, 2.66, 31.85], [-5.15, 6.22, 48.36], [-2.75, 7.42, 46.4], [1.47, 2.01, 45.11], [-3.34, 5.62, 45.11], [-5.15, 6.22, 43.82], [-2.74, 7.43, 41.86], [-5.15, 6.22, 38.43], [-2.74, 7.43, 36.46], [1.47, 2.02, 35.17], [-3.35, 5.62, 35.16], [-5.13, 6.24, 33.89], [-2.74, 7.41, 31.93], [-0.34, 8.63, 48.36], [2.07, 9.83, 46.4], [0.26, 10.43, 45.11], [1.47, 8.03, 45.11], [-0.34, 8.63, 43.82], [2.07, 9.83, 41.86], [-0.34, 8.63, 38.43], [2.07, 9.83, 36.46], [0.27, 10.44, 35.16], [1.46, 8.02, 35.17], [-0.34, 8.62, 33.89], [1.98, 9.79, 31.86]], "largest_force_eV_per_A": 0.022}, "notes_on_the_results": {"warnings": ["The slab of ZnRh₂O₄ carries a field, by which its levels are put 0.25 eV higher at the interface than in its middle. The values are less sure for that.", "Alone, the slab of ZnRh₂O₄ has states deep in its gap, as a face that isn't fully reconstructed does. Its bare levels, the dipole and the work may therefore be far from a real surface's, and so may the line-up where the crystals hardly bond.", "In r²SCAN's narrower gaps the two crystals' bands overlap, so charge that passes between them may make the offsets too small.", "The comparison with measurements was made on an earlier build than this pair's runs, and wasn't repeated on theirs.", "The comparison with measurements had no search of the whole zone, and took every spin–orbit shift from r²SCAN, so it doesn't test how the edges of BiOI are found here."]}, "run_times": ["structure search with the learned potential PET-MAD and D3 (214 atoms): 622 s on 16 vCPUs (AMD EPYC).", "r²SCAN+rVV10 potentials and edges of a bulk crystal in our DFT code, 2 runs (6 to 14 atoms): 7 to 10 s each on 16 vCPUs (AMD EPYC).", "HSE06 band edges of a bulk crystal in our DFT code, 2 runs (6 to 14 atoms): 9 to 31 s each on 16 vCPUs (Intel Xeon).", "r²SCAN+rVV10 relaxation of a slab in our DFT code, 3 runs (60 to 214 atoms): 37 to 748 s each on 16 vCPUs (AMD EPYC).", "r²SCAN+rVV10 single point of a slab in our DFT code (214 atoms): 981 s on 60 vCPUs (Intel Xeon).", "r²SCAN+rVV10 single point of a slab in our DFT code, 2 runs (60 to 154 atoms): 56 to 179 s each on 16 vCPUs (AMD EPYC).", "structure search with the learned potential PET-MAD and D3 (214 atoms): 445 s on 16 vCPUs (AMD EPYC).", "r²SCAN+rVV10 single point of a slab in our DFT code, 3 runs (154 to 214 atoms): 104 to 997 s each on 32 vCPUs (AMD EPYC, Intel Xeon).", "r²SCAN+rVV10 single point of a slab in our DFT code, 3 runs (60 to 154 atoms): 49 to 340 s each on 16 vCPUs (AMD EPYC, Intel Xeon).", "potentials and band edges of a bulk crystal in our DFT code, in r²SCAN+rVV10, 2 runs (6 to 14 atoms): 4 to 6 s each on 16 vCPUs (AMD EPYC).", "r²SCAN+rVV10 relaxation of a slab in our DFT code (214 atoms): 202 s on 32 vCPUs (AMD EPYC).", "r²SCAN+rVV10 relaxation of a slab in our DFT code (154 atoms): 154 s on 16 vCPUs (AMD EPYC).", "r²SCAN+rVV10 relaxation of a slab in our DFT code (60 atoms): 71 s on 8 vCPUs (Intel Xeon).", "energies of bare slabs, with their faces cut and relaxed, in the learned potential PET-MAD with D3 (154 atoms): 94 s on 4 vCPUs (AMD EPYC).", "HSE06 band edges of ZnRh₂O₄, at listed points and over the zone, in our DFT code (14 atoms): 24 s on 16 vCPUs (Intel Xeon).", "HSE06 band edges of BiOI, at listed points and over the zone, in our DFT code (6 atoms): 17 s on 16 vCPUs (Intel Xeon).", "HSE06 band edges of BiOI over the zone, without and with spin–orbit coupling, each started from r²SCAN, in our DFT code (6 atoms): 41 s on 16 vCPUs (Intel Xeon)."]}